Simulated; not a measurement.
{"material": "Fm-3m HfN(100) on I4/mmm Ca₂ZnN₂(001)", "family": "metals on semiconductors and insulators", "design": {"substrate": "Ca2ZnN2", "film": "HfN", "fit": 1}, "method": "One abrupt interface between two stoichiometric slabs in vacuum, at 0 K, with the film strained to the substrate. Indices are on the axes of each space group's standard setting. Each crystal was relaxed beforehand in r²SCAN+rVV10 in VASP. The learned potential PET-MAD ranked its faces and endings, and with D3 chose the arrangement, and but for magnetic metals and some other magnets set the film's thinning and inner displacements and each slab's far face, which DFT holds as they are. r²SCAN+rVV10 in our DFT code (PAW, 480 eV, dipole correction) relaxed up to 6 Å on each side of the interface, and the same atoms of each slab alone, for up to three pairs of endings. The values are those of the pair with the highest work of separation less the cost of its two cuts, which is the potential's less what the bare slabs gain in DFT. Band edges are those of the unstrained bulk crystals in HSE06, plus any spin–orbit shift from r²SCAN in VASP, lined up by the atoms' potentials in each slab's middle, and followed to the interface along any field there.", "check_against_measurements": {"summary": "The barriers were compared with published measurements on 249 pairs, whatever face was measured and with a pair's two barriers related by its measured gap, and were 0.45 eV off for electrons and 0.53 for holes (root mean square), with the largest misses on wide gaps. Their differences between two substrates under one metal beat predicting none, though for electrons only narrowly without the gaps of over 5 eV, but those between two metals on one substrate didn't: they were 0.44 eV off against 0.38, though 70% of those measured at 0.2 eV or more had the right sign. The works were compared with those of 62 pairs, mostly from liquid drops on ceramics or glass and then raised by 28% (the median by which the solid metals' calculated surface energies exceed their liquids' measured surface tensions), and were 0.76 J/m² too high on average, most of all on nitrides, SiC and diamond, and their differences were worse than predicting none (1.04 against 0.54 J/m²). The dipole is unchecked. Where two metals' barriers were calculated to differ by 0.65 eV or more, the measured difference was typically a third of that, so a ranking of metals is the calculation's, and may not hold in real contacts. The 25 electron barriers that were calculated at 0.6 eV or less, with 1.5 eV or more for holes, were 0.5 eV too low on average. About a fifth of the library was added after this comparison: most of its magnets, ordered alloys and semimetals, every crystal of over 24 atoms, and those with Pr, Nd or a noble gas. Eleven electron barriers with those metals, seven of them Cr's, were then 0.77 eV off, or 0.43 without Cr on BN, which was 2.2 eV too low. Three more were stopped unfinished.", "properties": {"electron barrier": {"bar": "missed, with an error in a change of substrate of 0.63 eV, against a bar of 0.40 and 1.31 for predicting no change", "least_change_taken_as_resolved": "0.65 eV"}, "hole barrier": {"bar": "missed, with an error in a change of substrate of 0.80 eV, against a bar of 0.40 and 1.71 for predicting no change", "least_change_taken_as_resolved": "0.8 eV"}}, "failed": {"a barrier's change between two metals on one substrate": "an error of 0.44 eV, against a bar of 0.40 and 0.38 for predicting no change", "work of separation": "an error in a change of 1.04 J/m², against a bar of 0.45 and 0.54 for predicting no change"}}, "known_limit": "Against measurements of liquid metals on crystals with a gap, this method's works of separation did worse than predicting no change. They are those of ideal, clean faces, and can be many times the measured ones, above all on diamond, SiC and nitrides. Our DFT code often warns that a k-mesh, which is shifted off Γ, lacks the crystal's symmetry. For 107 bulk crystals with that warning, the HSE06 gaps were within 0.1 eV of VASP's. Its effect on the slabs is untested.", "warnings": ["Nothing tests how far the two crystals would react in time, or whether this interface could be grown. Other faces, endings or oxygen contents can give very different values."], "caution": "Some of these results are doubtful; see the notes after them.", "substrate": {"formula": "Ca2ZnN2", "space_group": "I4/mmm", "lattice_lengths_A": [3.563, 3.563, 12.53], "face": "(001)", "cells_in_the_ending": 1, "outer_planes_before_relaxing": "CaN, Zn at 2.0 Å", "on_the_relaxed_bare_face": "each element's outermost atom lies at a depth of 0.0 Å for Ca, 0.2 Å for N and 2.0 Å for Zn", "hse06_gap_eV": 1.6, "r2scan_rvv10_gap_without_spin_orbit_coupling_eV": 0.94, "spin_orbit_coupling_included": true, "bare_ionisation_energy_eV": 2.53, "bare_electron_affinity_eV": 0.93}, "film": {"formula": "HfN", "space_group": "Fm-3m", "lattice_lengths_A": [4.514, 4.514, 4.514], "face": "(100)", "cells_in_the_ending": 1, "outer_planes_before_relaxing": "HfN, HfN at 2.3 Å", "on_the_relaxed_bare_face": "each element's outermost atom lies at a depth of 0.0 Å for N and 0.1 Å for Hf", "note": "The lattice lengths are the unstrained crystal's, and the bare levels the strained film's.", "bare_work_function_eV": 2.2}, "fit": "5 cells of HfN(100) on 4 of Ca₂ZnN₂(001), with [031] along [010], in 50.8 Å² and 140 atoms; the film is strained by −0.1% and −0.1% in the plane and +0.3% along its normal", "values": {"electron_barrier_eV": 0.55, "hole_barrier_eV": 1.05, "work_of_separation_J_per_m2": 1.1, "shortest_distance_across_A": 1.94, "interface_dipole_eV": 0.73}, "standard_errors": {}, "definitions": {"electron_barrier_eV": "The substrate's conduction edge less the Fermi level.", "hole_barrier_eV": "The Fermi level less the substrate's valence edge.", "work_of_separation_J_per_m2": "The energy to part the interface into two relaxed slabs, with the film still strained.", "shortest_distance_across_A": "The shortest distance between an atom of the substrate and one of the film.", "interface_dipole_eV": "How far joining raises the film's levels against the substrate's, from where a common vacuum level puts them."}, "search": ["the learned potential PET-MAD, with D3's dispersion, relaxed 32 placings, and has a work of separation of 1.03 J/m² for this one", "Ca₂ZnN₂ ends, before relaxing and in one cell of its face, in CaN, Zn at 2.0 Å", "HfN ends, before relaxing and in one cell of its face, in HfN, HfN at 2.3 Å"], "other_endings": [], "bonding": "shortest distance across 1.94 Å (Hf–N, the film's atom first); contacts within 1.17 times their covalent radii and 0.7 Å of both atoms' shortest: Hf–N 3.9 per nm² at 1.94–2.03 Å, N–Ca 3.9 per nm² at 2.76–2.79 Å, Hf–Ca 5.9 per nm² at 3.15–3.40 Å", "structure": {"cell_A": [[7.127, 0.0, 0.0], [0.0, 7.127, 0.0], [0.0, 0.0, 50.4]], "symbols": "Ca N Zn N Ca Ca N Zn N Ca Ca N Zn N Ca Ca N Zn N Ca Ca N Zn N Ca Ca N Zn N Ca Ca N Zn N Ca Ca N Zn N Ca Ca N Zn N Ca Ca N Zn N Ca Ca N Zn N Ca Ca N Zn N Ca Ca N Zn N Ca Ca N Zn N Ca Ca N Zn N Ca Ca N Zn N Ca Hf N Hf N Hf N Hf N Hf N Hf N Hf N Hf N Hf N Hf N Hf N Hf N Hf N Hf N Hf N Hf N Hf N Hf N Hf N Hf N Hf N Hf N Hf N Hf N Hf N Hf N Hf N Hf N Hf N Hf N", "substrate_atoms": 80, "positions_from_the_learned_potential_A": [[0.0, 0.0, 6.82], [1.78, 1.78, 7.06], [1.78, 1.78, 8.88], [1.78, 1.78, 10.7], [0.0, 7.13, 10.91], [1.78, 1.78, 13.07], [3.56, 3.56, 13.29], [0.0, 0.0, 15.11], [0.0, 0.0, 16.94], [1.78, 1.78, 17.15], [0.0, 0.0, 19.34], [1.78, 1.78, 19.55], [1.78, 1.78, 21.38], [1.78, 1.78, 23.2], [0.0, 0.0, 23.42], [1.79, 1.78, 25.57], [3.55, 3.57, 25.71], [7.02, 7.07, 27.79], [6.85, 7.03, 29.73], [1.94, 1.95, 29.39], [0.0, 3.56, 6.82], [1.78, 5.35, 7.06], [1.78, 5.35, 8.88], [1.78, 5.34, 10.7], [0.0, 3.56, 10.91], [1.78, 5.34, 13.07], [3.56, 7.13, 13.29], [0.0, 3.56, 15.11], [0.0, 3.56, 16.94], [1.78, 5.34, 17.15], [0.0, 3.56, 19.34], [1.78, 5.34, 19.55], [1.78, 5.34, 21.38], [1.78, 5.34, 23.2], [0.0, 3.56, 23.42], [1.79, 5.35, 25.57], [3.57, 7.12, 25.71], [0.11, 3.63, 27.79], [0.28, 3.68, 29.72], [1.82, 5.57, 29.55], [3.56, 0.0, 6.82], [5.34, 1.78, 7.06], [5.35, 1.78, 8.88], [5.35, 1.78, 10.7], [3.56, 7.13, 10.91], [5.34, 1.78, 13.07], [7.13, 3.56, 13.29], [3.56, 0.0, 15.11], [3.56, 0.0, 16.94], [5.34, 1.78, 17.15], [3.56, 0.0, 19.34], [5.34, 1.78, 19.55], [5.34, 1.78, 21.38], [5.34, 1.78, 23.2], [3.56, 0.0, 23.42], [5.34, 1.78, 25.57], [7.12, 3.56, 25.99], [3.5, 7.1, 27.49], [3.44, 0.06, 29.32], [5.2, 1.63, 29.39], [3.56, 3.56, 6.82], [5.34, 5.35, 7.06], [5.35, 5.35, 8.88], [5.35, 5.34, 10.7], [3.56, 3.56, 10.91], [5.34, 5.34, 13.07], [7.13, 7.13, 13.29], [3.56, 3.56, 15.11], [3.56, 3.56, 16.94], [5.34, 5.34, 17.15], [3.56, 3.56, 19.34], [5.34, 5.34, 19.55], [5.34, 5.34, 21.38], [5.34, 5.34, 23.2], [3.56, 3.56, 23.42], [5.34, 5.35, 25.57], [7.13, 7.13, 25.99], [3.63, 3.59, 27.5], [3.69, 3.52, 29.32], [5.29, 5.14, 29.54], [4.28, 0.37, 43.38], [4.99, 2.51, 43.58], [4.99, 2.5, 41.22], [4.27, 0.37, 41.24], [4.27, 0.37, 38.97], [4.98, 2.51, 38.97], [4.99, 2.5, 36.7], [4.27, 0.36, 36.75], [4.32, 0.34, 34.49], [4.98, 2.51, 34.46], [4.88, 2.54, 32.38], [4.34, 0.39, 32.2], [5.7, 4.64, 43.38], [6.41, 6.78, 43.58], [6.41, 6.78, 41.22], [5.7, 4.64, 41.24], [5.7, 4.64, 38.97], [6.41, 6.78, 38.97], [6.41, 6.77, 36.71], [5.7, 4.64, 36.72], [5.73, 4.67, 34.45], [6.44, 6.78, 34.37], [6.56, 6.88, 31.81], [5.67, 4.69, 32.09], [1.42, 6.07, 43.38], [2.14, 1.08, 43.58], [2.13, 1.08, 41.22], [1.42, 6.07, 41.24], [1.42, 6.07, 38.97], [2.13, 1.08, 38.97], [2.13, 1.08, 36.7], [1.42, 6.07, 36.72], [1.39, 6.03, 34.45], [2.14, 1.06, 34.46], [2.24, 1.04, 32.39], [1.46, 6.02, 32.09], [2.85, 3.22, 43.38], [3.56, 5.36, 43.58], [3.56, 5.36, 41.22], [2.85, 3.22, 41.24], [2.85, 3.22, 38.97], [3.56, 5.36, 38.97], [3.56, 5.35, 36.69], [2.84, 3.22, 36.75], [2.79, 3.23, 34.49], [3.56, 5.35, 34.45], [3.56, 5.35, 32.35], [2.77, 3.18, 32.2], [7.13, 1.79, 43.38], [0.71, 3.93, 43.58], [0.71, 3.93, 41.22], [7.12, 1.79, 41.24], [7.12, 1.79, 38.97], [0.71, 3.93, 38.97], [0.7, 3.93, 36.71], [7.12, 1.79, 36.74], [7.12, 1.79, 34.47], [0.68, 3.92, 34.37], [0.56, 3.82, 31.8], [7.12, 1.79, 32.23]], "relaxed_positions_A": [[0.0, 0.0, 6.82], [1.78, 1.78, 7.06], [1.78, 1.78, 8.88], [1.78, 1.78, 10.7], [0.0, 7.13, 10.91], [1.78, 1.78, 13.07], [3.56, 3.56, 13.29], [0.0, 0.0, 15.11], [0.0, 0.0, 16.94], [1.78, 1.78, 17.15], [0.0, 0.0, 19.34], [1.78, 1.78, 19.55], [1.78, 1.78, 21.38], [1.78, 1.78, 23.2], [0.0, 0.0, 23.42], [1.86, 1.85, 25.55], [3.57, 3.61, 25.72], [7.41, 7.73, 27.46], [6.66, 6.77, 30.26], [2.15, 1.97, 29.62], [0.0, 3.56, 6.82], [1.78, 5.35, 7.06], [1.78, 5.35, 8.88], [1.78, 5.34, 10.7], [0.0, 3.56, 10.91], [1.78, 5.34, 13.07], [3.56, 7.13, 13.29], [0.0, 3.56, 15.11], [0.0, 3.56, 16.94], [1.78, 5.34, 17.15], [0.0, 3.56, 19.34], [1.78, 5.34, 19.55], [1.78, 5.34, 21.38], [1.78, 5.34, 23.2], [0.0, 3.56, 23.42], [1.77, 5.36, 25.61], [3.58, 7.16, 25.79], [0.16, 3.26, 27.87], [0.36, 3.62, 29.92], [1.48, 5.75, 29.65], [3.56, 0.0, 6.82], [5.34, 1.78, 7.06], [5.35, 1.78, 8.88], [5.35, 1.78, 10.7], [3.56, 7.13, 10.91], [5.34, 1.78, 13.07], [7.13, 3.56, 13.29], [3.56, 0.0, 15.11], [3.56, 0.0, 16.94], [5.34, 1.78, 17.15], [3.56, 0.0, 19.34], [5.34, 1.78, 19.55], [5.34, 1.78, 21.38], [5.34, 1.78, 23.2], [3.56, 0.0, 23.42], [5.36, 1.79, 25.58], [7.14, 3.6, 26.01], [3.45, 7.06, 27.59], [3.47, -0.15, 29.43], [5.46, 1.4, 29.52], [3.56, 3.56, 6.82], [5.34, 5.35, 7.06], [5.35, 5.35, 8.88], [5.35, 5.34, 10.7], [3.56, 3.56, 10.91], [5.34, 5.34, 13.07], [7.13, 7.13, 13.29], [3.56, 3.56, 15.11], [3.56, 3.56, 16.94], [5.34, 5.34, 17.15], [3.56, 3.56, 19.34], [5.34, 5.34, 19.55], [5.34, 5.34, 21.38], [5.34, 5.34, 23.2], [3.56, 3.56, 23.42], [5.39, 5.38, 25.63], [7.12, 7.08, 25.76], [3.7, 3.49, 27.51], [4.0, 3.21, 29.27], [5.24, 5.07, 29.68], [4.17, 0.28, 43.64], [4.88, 2.42, 43.84], [4.88, 2.42, 41.48], [4.17, 0.28, 41.5], [4.16, 0.28, 39.23], [4.88, 2.42, 39.23], [4.89, 2.42, 36.92], [4.16, 0.28, 37.02], [4.21, 0.28, 34.75], [4.86, 2.44, 34.67], [4.81, 2.43, 32.57], [4.16, 0.29, 32.49], [5.59, 4.56, 43.64], [6.31, 6.7, 43.84], [6.3, 6.7, 41.48], [5.59, 4.56, 41.5], [5.59, 4.56, 39.23], [6.3, 6.7, 39.23], [6.31, 6.68, 36.95], [5.59, 4.55, 36.99], [5.63, 4.57, 34.71], [6.31, 6.7, 34.66], [6.38, 6.73, 32.18], [5.56, 4.55, 32.37], [1.32, 5.99, 43.64], [2.03, 1.0, 43.84], [2.03, 1.0, 41.48], [1.32, 5.99, 41.5], [1.31, 5.99, 39.23], [2.03, 1.0, 39.23], [2.01, 1.0, 36.93], [1.31, 5.99, 37.0], [1.27, 5.95, 34.73], [2.03, 0.98, 34.69], [2.04, 0.98, 32.61], [1.35, 5.94, 32.43], [2.74, 3.14, 43.64], [3.46, 5.27, 43.84], [3.45, 5.27, 41.48], [2.74, 3.13, 41.5], [2.74, 3.13, 39.23], [3.45, 5.27, 39.23], [3.45, 5.27, 36.91], [2.74, 3.14, 37.0], [2.68, 3.15, 34.72], [3.45, 5.27, 34.65], [3.43, 5.29, 32.55], [2.69, 3.11, 32.41], [7.02, 1.71, 43.64], [0.61, 3.85, 43.84], [0.6, 3.85, 41.48], [7.02, 1.71, 41.5], [7.02, 1.71, 39.23], [0.6, 3.85, 39.23], [0.59, 3.87, 36.95], [7.02, 1.71, 37.01], [7.0, 1.72, 34.72], [0.58, 3.84, 34.64], [0.52, 3.74, 31.94], [6.99, 1.73, 32.5]], "largest_force_eV_per_A": 0.02}, "notes_on_the_results": {"warnings": ["The slab of Ca₂ZnN₂ carries a field, by which its levels are put 0.14 eV lower at the interface than in its middle. The values are less sure for that.", "The crystals have begun to react or mix, and the values include that. These atoms have lost at least half of their shortest bonds to their own crystal, and are bonded to the other: 1 N of Ca₂ZnN₂ (from Zn to Hf)."]}, "run_times": ["structure search with the learned potential PET-MAD and D3 (140 atoms): 221 s on 16 vCPUs (AMD EPYC).", "r²SCAN+rVV10 potentials and edges of a bulk crystal in our DFT code (5 atoms): 7 s on 16 vCPUs (Intel Xeon).", "HSE06 band edges of a bulk crystal in our DFT code (5 atoms): 6 s on 16 vCPUs (AMD EPYC).", "r²SCAN+rVV10 relaxation of a slab in our DFT code (140 atoms): 1,751 s on 16 vCPUs (Intel Xeon).", "r²SCAN+rVV10 single point of a slab in our DFT code (140 atoms): 1,705 s on 60 vCPUs (Intel Xeon).", "r²SCAN+rVV10 relaxation of a slab in our DFT code, 2 runs (60 to 80 atoms): 65 to 92 s each on 16 vCPUs (Intel Xeon).", "r²SCAN+rVV10 single point of a slab in our DFT code, 2 runs (60 to 80 atoms): 109 to 289 s each on 16 vCPUs (AMD EPYC, Intel Xeon)."]}